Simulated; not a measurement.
{"material": "amorphous Ge₁₉As₁₄Se₃₄.₈Te₃₂.₂", "family": "chalcogenide glasses", "design": {"Ge": 19, "As": 14, "Sb": 0, "Si": 0, "Ga": 0, "chalcogens": {"Se": 52, "Te": 48}}, "nominal_atomic_percent": {"Ge": 19, "As": 14, "Se": 34.84, "Te": 32.16}, "method": "One small cell of this glass, which a learned potential quenched from the melt. r²SCAN-D3 in the DFT code relaxed the atoms without spin, in a cell whose volume the potential had set, and HSE06 was run on the result. A gap lies between a cell's highest filled and lowest empty levels at Γ. The gap without tail states leaves about four orbitals per hundred atoms out of each band. The formation energy is from the elements' crystals, with no correction. The quench is many orders of magnitude faster than any real melt's, and the glass has no hydrogen or pores, so a deposited film may be denser or lighter. This composition may crystallise or unmix when it is really melted. In tests r²SCAN-D3 lowered the potential's resting cells by 20 to 75 meV/atom, so the potential's structures are approximate.", "check_against_measurements": "None of these values has been checked against measurements.", "atoms_in_the_cell": {"As": 12, "Ge": 15, "Se": 28, "Te": 26}, "shows_crystalline_order": false, "formation_energy_ev_per_atom": -0.029, "r2scan_gap_ev": 0.607, "r2scan_gap_without_tail_states_ev": 1.287, "hse06_gap_ev": 0.952, "hse06_gap_without_tail_states_ev": 1.713, "relaxation": {"converged": true, "steps": 35, "energy_change_ev": -2.236, "largest_force_left_ev_per_angstrom": 0.051}, "structure_from_the_learned_potential": {"cubic_cell_side_angstrom": 13.886, "positions_angstrom": {"As": [[1.597, 7.662, 2.763], [11.293, 3.76, 13.349], [8.562, 7.591, 11.205], [13.335, 1.382, 8.69], [2.197, 6.923, 6.184], [8.119, 4.019, 5.407], [0.786, 11.244, 3.526], [1.087, 7.011, 8.455], [2.591, 9.568, 4.008], [7.853, 4.377, 12.299], [0.269, 3.89, 1.879], [12.241, 12.882, 5.888]], "Ge": [[7.777, 11.027, 11.692], [0.464, 3.73, 6.678], [4.135, 12.499, 3.28], [0.641, 8.5, 0.537], [12.594, 11.13, 0.172], [12.363, 0.783, 1.123], [12.802, 0.4, 12.597], [4.767, 12.856, 13.255], [1.602, 0.874, 9.843], [9.68, 9.742, 5.932], [7.396, 7.1, 4.656], [8.322, 0.335, 12.738], [2.575, 8.119, 11.488], [6.468, 0.81, 5.456], [4.846, 1.709, 8.459]], "Se": [[1.308, 6.761, 12.943], [8.089, 6.534, 13.328], [2.624, 4.569, 6.148], [10.948, 9.327, 7.905], [9.236, 5.712, 4.081], [2.698, 3.908, 1.769], [9.635, 9.595, 12.034], [3.092, 2.739, 9.702], [8.118, 0.828, 7.175], [0.716, 1.371, 6.601], [7.196, 12.072, 13.815], [12.185, 8.775, 0.308], [0.265, 7.007, 4.702], [6.681, 8.044, 2.607], [4.364, 1.677, 6.122], [3.213, 6.775, 9.627], [6.034, 5.406, 5.55], [2.153, 12.989, 4.5], [7.544, 8.791, 6.333], [1.301, 0.343, 12.146], [13.388, 10.767, 5.523], [0.94, 9.401, 8.278], [10.582, 2.371, 1.318], [13.56, 4.088, 8.84], [11.881, 12.134, 12.026], [13.706, 3.67, 13.389], [0.318, 1.539, 2.433], [4.009, 10.35, 2.239]], "Te": [[11.664, 7.021, 6.988], [9.628, 12.342, 5.658], [9.766, 5.418, 8.253], [6.018, 3.413, 0.02], [6.167, 5.098, 10.379], [10.736, 8.8, 3.745], [1.358, 11.006, 0.05], [7.114, 2.992, 8.768], [10.747, 6.172, 10.699], [4.396, 0.481, 1.565], [12.35, 12.694, 8.513], [10.799, 2.169, 5.595], [5.864, 9.702, 10.477], [4.668, 8.959, 12.805], [11.485, 12.433, 2.15], [8.518, 13.06, 10.309], [3.76, 6.135, 2.387], [5.799, 1.303, 12.092], [11.167, 2.033, 11.328], [2.58, 12.657, 8.626], [7.301, 2.322, 3.535], [0.987, 10.063, 10.798], [5.196, 13.109, 9.251], [12.401, 4.27, 4.982], [8.618, 9.713, 2.264], [6.206, 12.198, 4.819]]}}, "structure_relaxed_by_dft": {"cubic_cell_side_angstrom": 13.886, "positions_angstrom": {"As": [[1.792, 7.755, 2.37], [11.058, 3.85, 0.283], [8.968, 7.896, 10.969], [13.127, 1.058, 8.924], [1.978, 6.618, 5.727], [8.133, 3.645, 5.332], [0.868, 11.358, 3.521], [0.801, 7.027, 7.93], [2.559, 9.563, 3.841], [7.828, 5.01, 12.338], [0.673, 3.601, 2.317], [12.17, 12.524, 5.673]], "Ge": [[7.812, 11.236, 11.56], [0.05, 3.572, 6.901], [4.27, 12.457, 3.991], [0.767, 8.577, 0.203], [12.839, 11.218, 13.825], [12.495, 0.667, 1.382], [12.838, 0.665, 12.805], [5.129, 13.704, 12.811], [1.479, 0.87, 10.048], [9.553, 9.471, 5.552], [7.141, 6.705, 4.211], [9.263, 0.26, 13.02], [2.433, 8.139, 10.859], [6.437, 0.534, 6.014], [4.834, 1.945, 8.848]], "Se": [[1.686, 6.84, 12.752], [8.226, 7.21, 13.165], [2.096, 4.25, 5.881], [10.805, 9.211, 7.536], [9.024, 5.239, 3.82], [2.842, 3.863, 1.229], [9.828, 9.988, 11.806], [2.834, 2.83, 9.716], [8.086, 1.164, 7.473], [0.211, 1.197, 6.76], [6.736, 11.906, 13.562], [12.283, 8.886, 13.82], [0.202, 7.085, 4.068], [6.577, 7.627, 2.103], [4.347, 1.527, 6.526], [3.016, 6.695, 9.094], [5.442, 5.277, 4.955], [2.19, 12.633, 5.134], [7.475, 8.285, 5.957], [1.247, 1.01, 12.473], [13.181, 10.396, 5.063], [1.017, 9.39, 7.685], [10.731, 2.173, 1.935], [13.557, 4.024, 9.102], [12.038, 12.469, 11.924], [13.464, 4.16, 0.2], [0.637, 1.167, 2.496], [4.142, 10.694, 2.415]], "Te": [[11.466, 6.846, 6.624], [9.537, 12.078, 5.318], [10.013, 5.432, 8.513], [6.879, 3.818, 0.615], [5.758, 5.483, 10.786], [10.488, 8.649, 3.233], [1.545, 10.99, 13.521], [6.748, 3.737, 8.888], [11.203, 6.483, 10.71], [4.759, 0.779, 2.621], [12.377, 12.362, 8.309], [10.302, 2.352, 5.944], [6.144, 9.813, 10.108], [4.547, 8.944, 12.179], [11.614, 12.211, 2.035], [8.694, 13.425, 10.456], [3.765, 5.694, 2.815], [7.064, 1.803, 12.509], [10.954, 2.307, 11.914], [2.712, 12.572, 9.407], [7.289, 1.335, 3.607], [0.479, 9.715, 10.133], [5.319, 13.406, 9.935], [12.267, 4.171, 4.985], [8.204, 9.628, 2.152], [6.093, 11.874, 5.725]]}}, "run_times": ["a learned potential's quench at 0.5 K/ps in LAMMPS, 4 melts to a run, 4 runs (399 to 401 atoms): 6,131 to 7,437 s each on 4 vCPUs (AMD EPYC).", "a learned potential's quench of 6 small cells in LAMMPS (81 atoms): 298 s on 4 vCPUs (AMD EPYC).", "r²SCAN-D3 relaxation, 6 runs (77 to 81 atoms): 130 to 451 s each on 16 vCPUs (AMD EPYC, Intel Xeon).", "r²SCAN-D3 single point, 6 runs (77 to 81 atoms): 10 to 27 s each on 16 vCPUs (AMD EPYC, Intel Xeon).", "HSE06 single point, 6 runs (77 to 81 atoms): 28 to 86 s each on 16 vCPUs (AMD EPYC, Intel Xeon)."]}